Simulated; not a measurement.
{"formula": "Ra3IrO6", "space_group": "C2/m", "property": "altermagnetism and spin splitting", "method": {"name": "r²SCAN", "program": "dft", "known_error": "Its classing of a given order agreed with a second analysis for all 137 antiferromagnets in our tests, so it is as sure as the calculated order and structure."}, "notes": ["These values belong to the calculated collinear order, which may well not be the real one, and another order would have others.", "The values leave out spin–orbit coupling.", "The remaining notes are on the crystal's structure and ground state.", "Nearly all the compounds of Ra from which the hull is built are copies of like elements' compounds, so a missing competing phase is likelier than usual.", "With spin–orbit coupling a gap in r²SCAN is usually too narrow, so it needn't be nearer the real one than the gap without.", "The magnetic orders were compared without spin–orbit coupling, which is strong on Ir, and can change which is lowest.", "r²SCAN can choose the wrong magnetic order, or give one to a crystal that really has none."], "caution": "The crystal's structure or ground state is in some doubt; see the notes after the results.", "structure": {"cell": {"a": 10.723, "b": 6.188, "c": 6.48, "beta": 123.48}, "sites": [["Ra", "2a", 0, 0, 0], ["Ra", "4i", 0.2408, 0, 0.7281], ["Ir", "2d", 0, 0.5, 0.5], ["O", "4i", 0.2947, 0, 0.2165], ["O", "8j", 0.0492, 0.2787, 0.3439]], "relaxed_in": "r²SCAN", "starting_structure": "a guess, made by putting other elements into another crystal's structure, with its cell estimated from like compounds, by learned potentials and a fit to DFT's volumes"}, "values": {"is_altermagnet": false, "largest_spin_moment_within_a_sphere_μB": 1.19}, "ground_state": {"method": "r²SCAN", "program": "dft", "energy_above_hull_meV_per_atom": 0, "magnetic_order": "antiferromagnetic"}, "notes_on_the_results": {"notes": ["In the calculated order, spins are opposed in 2/3 of the Ir–Ir pairs at 6.19 Å and in 2/3 at 6.48 Å. The real crystal's pattern can be another.", "It isn't an altermagnet, since a translation takes one spin's atoms to the other's, which makes the two spins' bands the same at every k-point. None of the orders that were searched is one.", "The remaining notes are on the crystal's structure and ground state.", "Without a U, the gap in r²SCAN of a compound with moments on an open d shell can be several times too narrow."]}}